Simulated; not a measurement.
{"formula": "CmSi3N5", "space_group": "P2_12_12_1", "property": "Bader charges", "method": {"name": "r²SCAN, with Bader's analysis of the density", "program": "our DFT code", "known_error": "In our tests on over 100 crystals, our DFT code's and VASP's mean charges of an element differed by 0.01 e in the median, and by about 0.3 e at most, in perchlorates, where our DFT code's match a calculation with all the electrons."}, "notes": ["Sites are numbered by element in the order of the structure's list, and are given only where an element's atoms differ by 0.05 e or more.", "A Bader charge is not an oxidation state: in a salt it's usually smaller, and in an alloy it also counts how the atoms share the space.", "Our own script averages the atoms' charges, and gives any maximum of the density on a bond between two like atoms of a non-metal or metalloid to those atoms.", "The values leave out spin–orbit coupling.", "The remaining notes are on the crystal's structure and ground state.", "Nearly all the compounds of Cm from which the hull is built are copies of like elements' compounds, so a missing competing phase is likelier than usual.", "The gap in r²SCAN is typically 20 to 30% too narrow, by our tests.", "With spin–orbit coupling a gap in r²SCAN is usually too narrow, so it needn't be nearer the real one than the gap without.", "r²SCAN can choose the wrong magnetic order, or give one to a crystal that really has none."], "caution": "The crystal's structure or ground state is in some doubt; see the notes after the results.", "values": {"mean_charges_e": {"Cm": 2.03, "Si": 3.19, "N": -2.32}, "charges_of_unlike_sites_e": {"N1": -2.27, "N2": -2.26, "N3": -2.27, "N4": -2.4, "N5": -2.39}, "mean_basin_volumes_Å3": {"Cm": 18.3, "Si": 3.1, "N": 15.2}}, "structure": {"cell": {"a": 4.759, "b": 7.798, "c": 11.202}, "sites": [["Cm", "4a", -0.0003, 0.058, 0.3268], ["Si", "4a", 0.0204, 0.6624, 0.8377], ["Si", "4a", 0.0125, 0.7929, 0.5829], ["Si", "4a", 0.0289, 0.966, 0.0406], ["N", "4a", 0.0552, 0.8432, 0.9186], ["N", "4a", 0.1742, 0.8874, 0.1688], ["N", "4a", 0.174, 0.7069, 0.7033], ["N", "4a", 0.191, 0.4807, 0.9047], ["N", "4a", 0.2123, 0.148, 0.987]], "relaxed_in": "r²SCAN", "starting_structure": "a guess, made by putting other elements into another crystal's structure, with its cell estimated from like compounds, by learned potentials and a fit to DFT's volumes"}, "ground_state": {"method": "r²SCAN", "program": "our DFT code", "energy_above_hull_meV_per_atom": 14, "magnetic_order": "antiferromagnetic", "kind_of_order_is_decided_in_this_method": false}, "notes_on_the_results": {"notes": ["The remaining notes are on the crystal's structure and ground state.", "The magnetic order is undecided, since the lowest states are too close to rank with confidence.", "The gap depends on the order: in r²SCAN and on the same k-points, another state, with a net moment of 3.5 μB per formula unit, has a gap that is 0.13 eV narrower."]}, "run_times": {"this_property": ["Our DFT code, r²SCAN single point with Bader charges (36 atoms, 96 k-points, spin-polarised): 1.9 min on 16 vCPUs (Intel Xeon)."]}}